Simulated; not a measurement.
{"film": "amorphous InGaZnO₄ of low density (5.53 g/cm³)", "defect": "a doubly ionised oxygen vacancy", "series": "Oxygen vacancies in whole cells of amorphous In–Ga–Zn oxides, from film to film", "method": "Plane-wave PAW DFT in our DFT code, at the one k-point (¼, ¼, ¼) and at the film's own fixed lattice. r²SCAN found the structures, with the middle of a smooth cutoff at 330 eV in the searches and then at 540 eV. HSE06, DD-PBE0 and HISS are single points at those structures, at 510 eV. DD-PBE0 has 1/ε∞ = 0.292 of exact exchange, by the film's calculated ε∞, and HISS is a double range-separated hybrid. An even number of electrons was relaxed without spin, and then tested for a lower magnetic state in r²SCAN, but not in the hybrids. \"HSE06, relaxed\" has each structure converged again in HSE06. The search alone was at the k-point (½, ½, ½). A site is named by the metals about its O in the perfect film. A vacancy's site is the O's place that is left over when all O are matched to those by the least movement. The vacancy was relaxed at every O, and again with each near O halfway into it. Further starts came from a learned potential, which relaxed nine hard shakes at every O, and annealed the 16 lowest sites for 16 ps at up to 900 K. The neutral vacancy was relaxed at every O and about the lowest ionised forms, with metals drawn together, but had no anneal of its own, which may raise the level. A neutral form counts only if it keeps its electrons, though one that gives them to the conduction band may lie lower. A minimum or a hop wasn't kept if its atoms that move over 0.5 Å (16 or more, for a neutral form) form a chain across the cell, and so join their own images. A glass can relax for good when it's disturbed. So at low or limiting minima the defect was undone and the film relaxed, and any gain of over 0.05 eV was added back there, and at each minimum that is nearer to that film than to the first. That test can miss a gain, so a low site may still owe some of its depth to one. It can also find a gain that a form hadn't taken, which puts that form too high. A vacancy's O was put back in its own place and in other holes, 24 of them for the lowest sites. Hops between those minima were then tried in rounds, the likeliest to carry the flow first, by nudged elastic bands, and each saddle was converged and relaxed down both sides. It gets the lesser of their gains, and lies no lower than either. A converged elastic band also joins its own ends, at its top, and a low one that failed to was run longer, with twice the images. A band can step over a narrow saddle or a gain, or pass through a minimum or a hop that spans the cell, and so may join its ends too low. A minimum's chain across the cell was counted from the first film. But once the search had ended, up to two refused minima of charge +2 were tested further, if they lay over 0.05 eV under the lowest and had no chain as counted from a film that had relaxed for good. Each was kept if it stayed that low after more tests for a gain, and also after allowing for its change against plain vacancies in a cell four times as large. A gain that those tests found was also added back at any kept minimum that is nearer to its film than to every earlier one. The long-range barrier is the top of the lowest way that was found from a site to its own periodic image, over the cell's lowest site, without the zero-point energy. The diffusivity D is that of one defect in equilibrium on the whole periodic network, as the mean of three axes. The search aims at the lowest way in any direction, so D is often that of one channel, which repeats from cell to cell. Rates are from harmonic transition-state theory with quantum modes and no thermal expansion, times Skodje and Truhlar's tunnelling factor for a parabolic barrier. A prefactor is one saddle's rate divided by exp(−barrier/kT), so it includes the zero-point energy, which the barrier leaves out. Every method's rate has r²SCAN's prefactor, in which any other mode within 15 cm⁻¹ of zero counts as 15. The modes are the whole cell's, at the search's settings. A site's share of the time includes its vibrations' free energy, and a rate from the lowest site counts only for that site's share. Only the sites and saddles that matter most were converged at 540 eV, and have their own hybrids and modes. The rest keep the search's energies, moved as those moved on average, though a hybrid can reorder them by a few tenths of an eV. A linear fit of ours, of the hybrids' energies to interatomic distances, then picked any further minima of charge +2 that a hybrid might put under the lowest, and up to three of those were converged too. One was passed over if it lay in another relaxed film, or if its own or a neighbour's undoing showed a gain in r²SCAN, or by that fit one of over half its depth in a hybrid. No value is the fit's. It also picked saddles to converge, where their assumed heights made a hybrid's way across seem too low or too high. A step's free energy is never taken as lower than that of either end. Where unconverged minima more than halved D in that way, the weightiest were converged too. A missed hop would make D too low, and a missed deeper site too high. A real film also has rarer and deeper sites than one cell, and other defects that trap, so fewer defects should move more slowly there. A formation energy has the Fermi level at the same method's conduction edge, with the atoms at rest, counts O from ½O₂ and H from ½H₂, and has Kumagai and Oba's correction for a charge's images, as the mean over the cell's converged structures at that charge. The level is the Fermi level at which the lowest forms that were found at the two charges tie, wherever they lie in the cell. It's counted from that edge, so one in the gap is negative. D is the vacancy's, as the net flow of O that it carries, and not a tracer's. D at the edge is for the Fermi level at the conduction edge, if the ionised vacancy freely becomes the cell's lowest neutral one, which is assumed not to move. That one's hops would raise it, and a lower neutral form would lower it. It leaves out the charge +1, and the change in vibrations between those two. In, Ga and Zn count as bonded to O within 2.65, 2.35 and 2.5 Å, and to H within 2.45, 2.2 and 2.25. A bond to O is broken or made if it passes that by 0.15 Å on both sides.", "film's_making": "The film is modelled by 8 cubic, periodic and stoichiometric cells of 168 atoms, with no surface and no hydrogen of their own. A learned potential cooled each from a melt, at 10 K/ps from 1,900 to 700 K, in a swollen box that it then released, which left it less dense, with wider voids. r²SCAN relaxed the cells to zero pressure, though a cube keeps a shear stress of about 1 GPa, and aged them: it put a vacancy (neutral, and +2) or a proton at each O, or a hydride beside each metal atom, relaxed, undid that and relaxed again, and kept any form that was over 0.04 eV lower with no O–O or metal–metal bond. A wider search can still find lower ones. A sputtered or ALD film isn't made so, and its structure may differ.", "known_errors": "An ionised vacancy's change fills much of so small a cell, so one cell's figures are rough. In six cells of different compositions, r²SCAN's search went on with more starts at every O, about 65% more hops and a longer anneal at 1,000 K. That found a lower way across in three, by 0.10 to 0.32 eV, and moved the barrier by 0.13 eV (root mean square; 9%) and D at 300 °C by 0.9 of a decade. In 12 cells the lowest site and the two weightiest saddles were converged again in a cell eight times as large, in r²SCAN at the lower cutoff and with no new search. The heights of 19 saddles moved by 0.27 eV (root mean square; 19% of the mean barrier), and by up to 0.8, while 5 didn't converge. None of those cells was of lowered density. A minimum that is nearer to several relaxed films than to the first takes the greatest of their gains, which may be too much. At the search's own sites every method takes r²SCAN's gain, which the lowest has in about a third of the cells. Some of a site's depth in a hybrid may be a gain of the film's that r²SCAN lacks. The remaining tests were of single hops in such films. At the full cutoff and with opposite finite differences, 12 hops' r²SCAN prefactors moved by 0.08 of a decade (root mean square; 20%), but the harmonic approximation itself wasn't tested. At the same structures, 31 r²SCAN barriers differed in VASP by 0.05 eV (root mean square; 6%). Against the RPA at the same structures, 36 barriers of defects with H were on average 12% lower in r²SCAN, and 7 to 8% in HSE06 and DD-PBE0, while HISS's scattered by 12%. For 24 of bare vacancies, the root mean square difference was 5% in HSE06 and DD-PBE0, 10% in r²SCAN and 14% in HISS.", "lab_check": "We found no measured barrier or rate that is known to be this defect's, so these values are unchecked. Models of films' anneals and transistors' drift that were built on like calculations have missed their tests against measurements.", "cell": {"name": "cell 3", "atoms": "In24 Ga24 Zn24 O96", "side_Å": 13.13, "film's_density_g/cm³": 5.53, "defects_per_cm³": "4e+20"}, "search": "698 relaxations and 601 tried hops gave 586 minima and 268 saddles that were kept. Of those, 9 sites and 6 tops were converged at 540 eV and kept, which in r²SCAN at 300 °C have 96% of the defect's time and 82% of the resistance. The main ones are given.", "lowest_sites": [{"site": "O 93 (InZn2)", "film's_change": {"furthest_move": "Zn by 1.86 Å", "move_over_0.5_Å": "4 Zn, 6 O and 2 In", "bonds_broken": "3 In–O, 1 Ga–O and 4 Zn–O", "bonds_made": "3 In–O and 7 Zn–O"}, "over_the_lowest_eV": {"r²SCAN": 0.0, "HSE06": 0.04, "DD-PBE0": 0.11, "HISS": 0.38, "HSE06, relaxed": 0.03}, "share_of_the_defect's_time_in_r²SCAN": {"100 °C": "92%", "400 °C": "70%"}}, {"site": "O 116 (GaZn2)", "film's_change": {"furthest_move": "O by 2.02 Å", "move_over_0.5_Å": "5 O, 1 Ga and 1 Zn", "bonds_broken": "1 Ga–O and 2 Zn–O", "bonds_made": "1 Ga–O and 3 Zn–O"}, "over_the_lowest_eV": {"r²SCAN": 0.01, "HSE06": 0.0, "DD-PBE0": 0.0, "HISS": 0.0, "HSE06, relaxed": 0.0}, "share_of_the_defect's_time_in_r²SCAN": {"100 °C": "0%", "400 °C": "0%"}}], "lowest_way_across_in_r²SCAN": {"steps": 21}, "limiting_steps": [{"step": "the film rearranges about the defect", "top": "a saddle", "sites": ["In3Ga"], "O_moves_Å": 1.24, "film's_change": {"furthest_move": "O by 1.24 Å", "move_over_0.5_Å": "2 O and 1 Zn", "bonds_broken": "3 Zn–O", "bonds_made": "3 Zn–O"}, "moving_O's_metals": "Ga at 1.80 Å (4 O), In at 2.08 Å (5 O)", "atoms_within_3.5_Å_of_the_moving_O_xyz": "O 0.00 0.00 0.00; Ga 0.75 -1.60 0.37; In -1.92 0.37 -0.69; Ga 2.21 0.95 0.85; Zn -0.32 -0.18 2.59; O 2.44 -0.87 0.55; O 0.91 1.45 2.17; O -2.54 -1.01 0.80; O -1.12 1.76 -2.17; O 0.29 -2.08 2.17; Zn 0.45 1.31 -2.91; O 0.22 -3.22 -0.33; O -2.39 2.32 0.12; O 2.83 1.87 -0.61", "imaginary_wavenumber_cm⁻¹": 80, "over_the_lowest_site_eV": {"HSE06": 1.22, "DD-PBE0": 1.3, "HISS": 1.49, "HSE06, relaxed": 1.22}, "prefactor_from_r²SCAN's_lowest_site_THz": {"100 °C": 8.8, "200 °C": 10.0, "300 °C": 11.0, "400 °C": 12.0}, "share_of_the_network's_resistance_in_r²SCAN": {"100 °C": "69%", "400 °C": "63%"}, "sets_the_barrier_in": ["r²SCAN"], "notes": ["Here or in a minimum beside it the film itself has relaxed for good, for which 0.08 eV, from the search, was added to every method's energy."]}, {"step": "the film rearranges about the defect", "top": "a saddle", "sites": ["InGa2", "In3Ga"], "O_moves_Å": 0.41, "film's_change": {"furthest_move": "Ga by 0.95 Å", "move_over_0.5_Å": "1 Ga", "bonds_broken": "1 Ga–O and 1 Zn–O", "bonds_made": "1 Ga–O"}, "moving_O's_metals": "Ga at 1.82 Å (4 O), In at 2.14 Å (5 O), In at 2.32 Å (6 O)", "atoms_within_3.5_Å_of_the_moving_O_xyz": "O 0.00 0.00 0.00; Ga 0.47 -1.10 1.38; In 0.92 0.36 -1.90; In 0.81 1.90 1.05; Ga -2.25 0.89 0.30; O 0.41 0.42 2.70; O 1.24 2.32 -0.95; O -1.30 2.39 0.73; O -2.49 0.33 -1.47; O -0.69 -2.47 1.56; O -2.55 -0.01 1.87; O -0.21 -1.30 -2.89; O 2.11 -1.54 2.05; Ga -1.96 -1.45 -2.28; O 2.83 1.24 1.46; O 2.92 -0.22 -1.80", "imaginary_wavenumber_cm⁻¹": 120, "over_the_lowest_site_eV": {"r²SCAN": 1.17, "HISS": 1.67}, "prefactor_from_r²SCAN's_lowest_site_THz": {"100 °C": 99.0, "200 °C": 95.0, "400 °C": 91.0}, "share_of_the_network's_resistance_in_r²SCAN": {"100 °C": "8%", "400 °C": "6%"}, "sets_the_barrier_in": ["HSE06", "DD-PBE0", "HSE06, relaxed"], "notes": ["Here or in a minimum beside it the film itself has relaxed for good, for which 0.11 eV, from the search, was added to every method's energy."]}, {"step": "the film rearranges about the defect", "top": "a saddle", "sites": ["GaZn2", "InGa2"], "O_moves_Å": 1.44, "film's_change": {"furthest_move": "O by 1.44 Å", "move_over_0.5_Å": "4 O and 1 Zn", "bonds_broken": "1 In–O, 1 Ga–O and 1 Zn–O", "bonds_made": "1 Ga–O and 2 Zn–O"}, "moving_O's_metals": "Ga at 1.81 Å (4 O), Zn at 1.91 Å (4 O)", "atoms_within_3.5_Å_of_the_moving_O_xyz": "O 0.00 0.00 0.00; Ga 1.58 -0.84 0.31; Zn -0.43 1.83 -0.36; Ga 0.65 -0.18 -2.30; O -0.91 1.10 -2.21; O 1.68 -1.64 -1.43; Zn -1.31 0.59 2.37; O 1.46 -1.83 1.85; O 2.98 0.36 0.53; O -1.79 -1.91 -1.58; Zn -2.49 -0.07 -1.97; O 1.34 2.82 -0.65; Ga -2.53 -1.97 0.06; O -0.03 1.90 2.70; O -1.76 -2.27 1.71", "imaginary_wavenumber_cm⁻¹": 186, "over_the_lowest_site_eV": {"r²SCAN": 1.18, "HSE06": 1.21, "DD-PBE0": 1.31, "HISS": 1.58}, "prefactor_from_r²SCAN's_lowest_site_THz": {"100 °C": 2.9, "200 °C": 3.0, "300 °C": 3.0, "400 °C": 3.1}, "share_of_the_network's_resistance_in_r²SCAN": {"100 °C": "6%", "400 °C": "3%"}}, {"step": "the film rearranges about the defect", "top": "a saddle", "sites": ["InGa2", "In3Ga"], "O_moves_Å": 0.75, "film's_change": {"furthest_move": "Ga by 1.00 Å", "move_over_0.5_Å": "1 Ga and 3 O", "bonds_broken": "1 Ga–O", "bonds_made": "1 In–O and 1 Ga–O"}, "moving_O's_metals": "In at 2.05 Å (4 O), In at 2.15 Å (6 O), In at 2.19 Å (6 O)", "atoms_within_3.5_Å_of_the_moving_O_xyz": "O 0.00 0.00 0.00; In -1.86 -0.30 0.79; In 0.46 1.35 -1.61; In 2.06 -0.39 0.64; Ga 0.22 -2.02 -1.68; O 1.69 -2.06 -0.64; O 2.48 0.70 -1.24; O -0.43 -0.77 -2.84; O -1.65 1.67 -2.07; O -1.63 -2.25 1.45; O 0.72 3.06 -0.36; O -3.01 -0.63 -1.01; Ga -2.24 0.00 -2.56", "imaginary_wavenumber_cm⁻¹": 113, "over_the_lowest_site_eV": {"HSE06": 1.41, "DD-PBE0": 1.49, "HISS": 1.65, "HSE06, relaxed": 1.41}, "prefactor_from_r²SCAN's_lowest_site_THz": {"100 °C": 5.3, "200 °C": 6.3, "300 °C": 6.9, "400 °C": 7.3}, "share_of_the_network's_resistance_in_r²SCAN": {"100 °C": "0%", "400 °C": "2%"}, "sets_the_barrier_in": ["HISS"], "notes": ["Here or in a minimum beside it the film itself has relaxed for good, for which 0.08 eV, from the search, was added to every method's energy."]}], "its_range_across_methods": {"eV": 0.47, "percent_of_their_mean": 35}, "that_barrier_plus_the_lowest_site's_formation_energy_eV": {"r²SCAN": 3.37}, "plainly_relaxed_vacancies_over_the_lowest_site_in_r²SCAN_eV": {"least": 0.16, "median": 1.72}, "level_(+2/0)_between_the_lowest_forms,_from_the_conduction_edge_eV": {"r²SCAN": 0.36, "HSE06": 0.06, "DD-PBE0": -0.38, "HISS": -0.23, "HSE06, relaxed": 0.02}, "diffusivity": {"100 °C": {"log10_of_D_in_cm²/s": {"r²SCAN": -17.8, "HSE06": -17.7, "DD-PBE0": -18.2, "HISS": -20.2, "HSE06, relaxed": -17.9}, "range_in_decades": 2.5, "log10_of_D_at_the_edge": {"r²SCAN": -17.8, "HSE06": -17.7, "DD-PBE0": -26.9, "HISS": -26.0, "HSE06, relaxed": -17.9}}, "200 °C": {"log10_of_D_in_cm²/s": {"r²SCAN": -14.4, "HSE06": -14.3, "DD-PBE0": -14.6, "HISS": -15.7, "HSE06, relaxed": -14.4}, "range_in_decades": 1.4, "log10_of_D_at_the_edge": {"r²SCAN": -14.4, "HSE06": -14.3, "DD-PBE0": -21.0, "HISS": -20.2, "HSE06, relaxed": -14.4}}, "300 °C": {"log10_of_D_in_cm²/s": {"DD-PBE0": -12.4, "HISS": -12.9}, "range_in_decades": 0.8}, "400 °C": {"log10_of_D_in_cm²/s": {"r²SCAN": -10.7, "HSE06": -10.6, "DD-PBE0": -10.8, "HISS": -11.0, "HSE06, relaxed": -10.6}, "range_in_decades": 0.5, "log10_of_D_at_the_edge": {"r²SCAN": -10.7, "HSE06": -10.6, "DD-PBE0": -14.5, "HISS": -13.8, "HSE06, relaxed": -10.6}}}, "Arrhenius_fit_of_D": {"log10_of_D0_in_cm²/s": {"r²SCAN": -1.7, "HSE06": -1.6, "DD-PBE0": -1.5, "HISS": 0.5, "HSE06, relaxed": -1.6}}, "notes": ["In the search, the defect was undone at 64 minima of charge +2, and gains of up to 0.55 eV were added back at 60 of all 586. Without that, r²SCAN's barrier in the search would be 1.43 eV and not 1.17.", "Of the minima that held D down, 2 were converged and kept.", "At 1 of the converged sites and tops the run in relaxed HSE06 failed or moved away, so the HSE06 single point stands in, plus the others' mean change on relaxing."], "run_times": ["rough r²SCAN relaxations of a search, in our DFT code, 225 runs (168 atoms): 44 to 1,151 s each on 4 vCPUs (AMD EPYC, Intel Xeon).", "rough r²SCAN searches for saddles, from guesses or nudged elastic bands, with their descents, in our DFT code, 268 runs (167 atoms): 118 to 5,532 s each on 4 vCPUs (AMD EPYC, Intel Xeon).", "rough r²SCAN nudged elastic bands with twice the images, and their saddles and descents, in our DFT code (167 atoms): 903 s on 8 vCPUs (AMD EPYC).", "r²SCAN relaxation and single point, in our DFT code, 9 runs (167 atoms): 156 to 454 s each on 8 vCPUs (AMD EPYC, Intel Xeon).", "single points in HSE06, DD-PBE0, HISS, with the search for lower states, in our DFT code, 15 runs (167 atoms): 40 to 63 s each on one H100.", "HSE06 relaxation and single point, in our DFT code, 9 runs (167 atoms): 23 to 29 s each on one H100.", "the whole cell's rough r²SCAN force constants, by finite differences, in our DFT code, 15 runs (167 atoms): 131 to 154 s each on one H100.", "r²SCAN saddle search and single point, in our DFT code, 6 runs (167 atoms): 247 to 336 s each on 8 vCPUs (AMD EPYC, Intel Xeon).", "HSE06 saddle search and single point, in our DFT code, 6 runs (167 atoms): 30 to 34 s each on one H100.", "the molecule O₂ in each method, in our DFT code (2 atoms): 229 s on 8 vCPUs (AMD EPYC)."]}